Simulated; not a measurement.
{"material": "Fm-3m Au(111) on P4₂/mnm MgH₂(101)", "family": "metals on semiconductors and insulators", "design": {"substrate": "MgH2", "film": "Au", "fit": 1}, "method": "One abrupt interface between two stoichiometric slabs in vacuum, at 0 K, with the film strained to the substrate. Indices are on the axes of each space group's standard setting. Each crystal was relaxed beforehand in r²SCAN+rVV10 in VASP. The learned potential PET-MAD ranked its faces and endings, and with D3 chose the arrangement, and but for magnetic metals and some other magnets set the film's thinning and inner displacements and each slab's far face, which DFT holds as they are. r²SCAN+rVV10 in our DFT code (PAW, 480 eV, dipole correction) relaxed up to 6 Å on each side of the interface, and the same atoms of each slab alone, for up to three pairs of endings. The values are those of the pair with the highest work of separation less the cost of its two cuts, which is the potential's less what the bare slabs gain in DFT. Band edges are those of the unstrained bulk crystals in HSE06, plus any spin–orbit shift from r²SCAN in VASP, lined up by the atoms' potentials in each slab's middle, and followed to the interface along any field there.", "check_against_measurements": {"summary": "The barriers were compared with published measurements on 249 pairs, whatever face was measured and with a pair's two barriers related by its measured gap, and were 0.45 eV off for electrons and 0.53 for holes (root mean square), with the largest misses on wide gaps. Their differences between two substrates under one metal beat predicting none, though for electrons only narrowly without the gaps of over 5 eV, but those between two metals on one substrate didn't: they were 0.44 eV off against 0.38, though 70% of those measured at 0.2 eV or more had the right sign. The works were compared with those of 62 pairs, mostly from liquid drops on ceramics or glass and then raised by 28% (the median by which the solid metals' calculated surface energies exceed their liquids' measured surface tensions), and were 0.76 J/m² too high on average, most of all on nitrides, SiC and diamond, and their differences were worse than predicting none (1.04 against 0.54 J/m²). The dipole is unchecked. Where two metals' barriers were calculated to differ by 0.65 eV or more, the measured difference was typically a third of that, so a ranking of metals is the calculation's, and may not hold in real contacts. The 25 electron barriers that were calculated at 0.6 eV or less, with 1.5 eV or more for holes, were 0.5 eV too low on average. About a fifth of the library was added after this comparison: most of its magnets, ordered alloys and semimetals, every crystal of over 24 atoms, and those with Pr, Nd or a noble gas. Eleven electron barriers with those metals, seven of them Cr's, were then 0.77 eV off, or 0.43 without Cr on BN, which was 2.2 eV too low. Three more were stopped unfinished.", "properties": {"electron barrier": {"bar": "missed, with an error in a change of substrate of 0.63 eV, against a bar of 0.40 and 1.31 for predicting no change", "least_change_taken_as_resolved": "0.65 eV"}, "hole barrier": {"bar": "missed, with an error in a change of substrate of 0.80 eV, against a bar of 0.40 and 1.71 for predicting no change", "least_change_taken_as_resolved": "0.8 eV"}}, "failed": {"a barrier's change between two metals on one substrate": "an error of 0.44 eV, against a bar of 0.40 and 0.38 for predicting no change", "work of separation": "an error in a change of 1.04 J/m², against a bar of 0.45 and 0.54 for predicting no change"}}, "warnings": ["Nothing tests how far the two crystals would react in time, or whether this interface could be grown. Other faces, endings or oxygen contents can give very different values."], "caution": "Some of these results are doubtful; see the notes after them.", "substrate": {"formula": "MgH2", "space_group": "P4_2/mnm", "lattice_lengths_A": [4.468, 4.468, 2.988], "face": "(101)", "cells_in_the_ending": 1, "outer_planes_before_relaxing": "H₂, Mg₂ at 0.8 Å, H₂ at 1.5 Å, H₂ at 2.5 Å", "on_the_relaxed_bare_face": "each element's outermost atom lies at a depth of 0.0 Å for H and 0.8 Å for Mg", "hse06_gap_eV": 4.88, "r2scan_rvv10_gap_without_spin_orbit_coupling_eV": 4.37, "spin_orbit_coupling_included": false, "bare_ionisation_energy_eV": 6.83, "bare_electron_affinity_eV": 1.95}, "film": {"formula": "Au", "space_group": "Fm-3m", "lattice_lengths_A": [4.112, 4.112, 4.112], "face": "(111)", "cells_in_the_ending": 1, "outer_planes_before_relaxing": "Au, Au at 2.4 Å", "note": "The lattice lengths are the unstrained crystal's, and the bare levels the strained film's.", "bare_work_function_eV": 5.25}, "fit": "13 cells of Au(111) on 4 of MgH₂(101), with [4-1-3] along [1-2-1], in 96.0 Å² and 257 atoms; the film is strained by +2.5% and −1.6% in the plane and −0.7% along its normal", "values": {"electron_barrier_eV": 1.85, "hole_barrier_eV": 3.03, "work_of_separation_J_per_m2": 1.17, "shortest_distance_across_A": 1.69, "interface_dipole_eV": 1.44}, "standard_errors": {}, "definitions": {"electron_barrier_eV": "The substrate's conduction edge less the Fermi level.", "hole_barrier_eV": "The Fermi level less the substrate's valence edge.", "work_of_separation_J_per_m2": "The energy to part the interface into two relaxed slabs, with the film still strained.", "shortest_distance_across_A": "The shortest distance between an atom of the substrate and one of the film.", "interface_dipole_eV": "How far joining raises the film's levels against the substrate's, from where a common vacuum level puts them."}, "search": ["the learned potential PET-MAD, with D3's dispersion, relaxed 32 placings, and has a work of separation of 1.21 J/m² for this one", "MgH₂ ends, before relaxing and in one cell of its face, in H₂, Mg₂ at 0.8 Å, H₂ at 1.5 Å, H₂ at 2.5 Å"], "other_endings": [], "bonding": "shortest distance across 1.69 Å (Au–H, the film's atom first); contacts within 1.17 times their covalent radii and 0.7 Å of both atoms' shortest: Au–H 8.3 per nm² at 1.69–1.77 Å, Au–Mg 7.3 per nm² at 2.67–3.14 Å", "structure": {"cell_A": [[8.935, 5.374, 0.0], [-8.935, 5.374, 0.0], [0.0, 0.0, 43.2]], "symbols": "H H Mg Mg H H H H Mg Mg H H H H Mg Mg H H H H Mg Mg H H H H Mg Mg H H H H Mg Mg H H H H Mg Mg H H H H Mg Mg H H H H Mg Mg H H H H Mg Mg H H H H Mg Mg H H H H Mg Mg H H H H Mg Mg H H H H Mg Mg H H H H Mg Mg H H H H Mg Mg H H H H Mg Mg H H H H Mg Mg H H H H Mg Mg H H H H Mg Mg H H H H Mg Mg H H H H Mg Mg H H H H Mg Mg H H H H Mg Mg H H H H Mg Mg H H H H Mg Mg H H H H Mg Mg H H H H Mg Mg H H H H Mg Mg H H H H Mg Mg H H H H Mg Mg H H H H Mg Mg H H Au Au Au Au Au Au Au Au Au Au Au Au Au Au Au Au Au Au Au Au Au Au Au Au Au Au Au Au Au Au Au Au Au Au Au Au Au Au Au Au Au Au Au Au Au Au Au Au Au Au Au Au Au Au Au Au Au Au Au Au Au Au Au Au Au", "substrate_atoms": 192, "positions_from_the_learned_potential_A": [[5.86, 5.19, 6.58], [-3.62, 7.88, 6.58], [-4.29, 6.37, 7.4], [-2.41, 9.05, 7.4], [-1.39, 7.4, 8.05], [-0.84, 10.09, 8.05], [-3.09, 8.88, 9.16], [-3.6, 6.19, 9.15], [4.44, 4.61, 9.84], [-2.2, 7.3, 9.84], [-1.38, 5.72, 10.59], [-0.86, 8.41, 10.6], [-3.08, 7.2, 11.58], [5.32, 4.51, 11.58], [4.47, 2.93, 12.32], [-2.23, 5.62, 12.32], [-1.36, 9.44, 13.08], [-0.87, 6.75, 13.08], [-3.11, 5.51, 14.05], [-3.6, 8.2, 14.05], [-4.47, 6.64, 14.8], [-2.23, 9.33, 14.8], [-1.36, 7.78, 15.56], [8.06, 5.09, 15.56], [5.83, 3.85, 16.53], [-3.6, 6.54, 16.53], [4.47, 4.98, 17.29], [-2.23, 7.67, 17.29], [-1.36, 6.11, 18.04], [-0.87, 8.8, 18.04], [-3.11, 7.56, 19.01], [5.34, 4.88, 19.01], [4.47, 3.32, 19.77], [-2.23, 6.01, 19.77], [-1.35, 9.82, 20.54], [-0.89, 7.14, 20.53], [-3.12, 5.89, 21.52], [5.31, 3.2, 21.51], [-4.55, 7.03, 22.21], [6.7, 4.3, 22.25], [-1.42, 8.09, 23.05], [-0.88, 5.45, 23.03], [5.78, 4.18, 23.98], [-3.69, 6.97, 23.9], [-4.25, 5.38, 24.63], [-2.42, 7.98, 24.74], [-1.82, 5.97, 25.24], [-0.8, 8.85, 25.4], [1.39, 5.19, 6.58], [0.84, 2.51, 6.58], [0.18, 0.99, 7.4], [2.06, 3.68, 7.4], [3.08, 2.02, 8.05], [3.62, 4.71, 8.05], [1.37, 3.5, 9.16], [0.87, 0.81, 9.15], [-0.03, 4.61, 9.84], [2.27, 1.92, 9.84], [-5.85, 5.72, 10.59], [3.61, 3.04, 10.6], [1.39, 1.83, 11.58], [0.85, 4.51, 11.58], [-0.0, 2.93, 12.32], [-6.7, 5.62, 12.32], [3.11, 4.06, 13.08], [-5.34, 6.75, 13.08], [-7.57, 5.51, 14.05], [0.87, 2.82, 14.05], [-0.0, 1.27, 14.8], [2.23, 3.96, 14.8], [3.11, 2.4, 15.56], [3.6, 5.09, 15.56], [1.36, 3.85, 16.53], [0.87, 1.16, 16.53], [-0.0, 4.98, 17.29], [2.23, 2.3, 17.29], [-5.83, 6.11, 18.04], [3.6, 3.43, 18.04], [1.36, 2.19, 19.01], [0.87, 4.88, 19.01], [-0.0, 3.32, 19.77], [-6.7, 6.01, 19.77], [3.13, 4.47, 20.52], [-5.38, 7.16, 20.52], [-7.55, 5.85, 21.51], [0.9, 3.17, 21.47], [-0.0, 1.59, 22.19], [2.26, 4.34, 22.21], [3.06, 2.79, 23.07], [-5.35, 5.46, 23.05], [1.28, 4.31, 23.8], [0.82, 1.5, 23.89], [0.17, 10.61, 24.69], [1.92, 2.77, 24.67], [-6.12, 6.59, 25.43], [3.12, 4.21, 25.34], [-7.55, 5.19, 6.58], [0.84, 7.88, 6.58], [0.18, 6.37, 7.4], [2.06, 9.05, 7.4], [3.08, 7.4, 8.05], [-5.31, 4.71, 8.05], [1.37, 8.88, 9.16], [0.87, 6.19, 9.15], [-0.03, 9.99, 9.84], [2.27, 7.3, 9.84], [3.09, 5.72, 10.59], [3.61, 8.41, 10.6], [1.39, 7.2, 11.58], [0.85, 9.88, 11.58], [0.0, 8.3, 12.32], [2.23, 5.62, 12.32], [-5.83, 4.06, 13.08], [3.6, 6.75, 13.08], [1.36, 5.51, 14.05], [0.87, 8.2, 14.05], [-0.0, 6.64, 14.8], [2.23, 9.33, 14.8], [3.11, 7.78, 15.56], [-5.34, 5.09, 15.56], [1.36, 9.23, 16.53], [0.87, 6.54, 16.53], [0.0, 10.36, 17.29], [2.23, 7.67, 17.29], [3.11, 6.11, 18.04], [-5.34, 3.43, 18.04], [1.36, 7.56, 19.01], [-8.06, 4.88, 19.01], [0.0, 8.7, 19.77], [2.23, 6.01, 19.77], [-5.8, 4.46, 20.53], [3.57, 7.16, 20.56], [1.36, 5.9, 21.5], [0.88, 8.57, 21.52], [-0.04, 7.0, 22.23], [-6.64, 4.28, 22.23], [3.16, 8.17, 23.12], [3.59, 5.5, 23.08], [1.43, 9.56, 23.94], [0.83, 6.93, 23.97], [0.05, 5.35, 24.73], [2.1, 8.0, 24.79], [3.61, 6.98, 25.38], [-5.3, 4.16, 25.68], [-3.08, 5.19, 6.58], [-3.62, 2.51, 6.58], [4.65, 6.37, 7.4], [-2.41, 3.68, 7.4], [-1.39, 2.02, 8.05], [-0.84, 4.71, 8.05], [-3.09, 3.5, 9.16], [5.33, 6.19, 9.15], [-4.5, 4.61, 9.84], [-2.2, 1.92, 9.84], [7.55, 5.72, 10.59], [-0.86, 3.04, 10.6], [5.86, 7.2, 11.58], [-3.62, 4.51, 11.58], [-4.47, 2.93, 12.32], [6.7, 5.62, 12.32], [-1.36, 4.06, 13.08], [-0.87, 1.37, 13.08], [5.83, 5.51, 14.05], [-3.6, 2.82, 14.05], [4.47, 6.64, 14.8], [-2.23, 3.96, 14.8], [-1.36, 2.4, 15.56], [-0.87, 5.09, 15.56], [-3.11, 3.85, 16.53], [5.34, 6.54, 16.53], [-4.47, 4.98, 17.29], [-2.23, 2.3, 17.29], [7.57, 6.11, 18.04], [-0.87, 3.43, 18.04], [-3.11, 2.19, 19.01], [-3.6, 4.88, 19.01], [-4.47, 3.32, 19.77], [6.7, 6.01, 19.77], [-1.35, 4.46, 20.52], [-0.88, 1.75, 20.51], [5.83, 5.87, 21.5], [-3.59, 3.2, 21.51], [4.48, 7.01, 22.26], [-2.2, 4.31, 22.22], [-1.29, 2.77, 22.98], [8.06, 5.4, 23.06], [-3.03, 4.14, 23.94], [5.52, 6.82, 23.9], [4.58, 5.37, 24.75], [-2.15, 2.56, 24.66], [-1.17, 0.94, 25.55], [-0.31, 3.42, 25.33], [-5.73, 3.47, 36.62], [3.65, 7.2, 34.22], [2.04, 7.62, 31.87], [3.17, 8.84, 29.52], [3.61, 7.11, 27.11], [0.45, 8.02, 36.62], [0.9, 6.38, 34.22], [-0.71, 6.79, 31.87], [0.41, 8.05, 29.54], [0.87, 6.47, 27.13], [-7.8, 5.54, 36.62], [1.59, 9.27, 34.22], [-0.03, 9.69, 31.87], [-7.83, 5.62, 29.45], [1.53, 9.29, 27.18], [-2.3, 7.19, 36.62], [-1.85, 5.55, 34.22], [-3.46, 5.97, 31.87], [-2.29, 7.24, 29.46], [-1.94, 5.71, 26.94], [7.33, 4.71, 36.62], [-1.16, 8.44, 34.22], [-2.78, 8.86, 31.87], [7.31, 4.74, 29.54], [-1.15, 8.6, 27.08], [-0.92, 2.23, 36.62], [-0.47, 0.59, 34.22], [6.85, 6.38, 31.87], [-0.95, 2.3, 29.54], [-0.55, 0.74, 27.17], [-5.05, 6.37, 36.62], [-4.6, 4.72, 34.22], [-6.21, 5.14, 31.87], [-5.09, 6.39, 29.49], [-4.61, 4.68, 27.17], [4.58, 3.89, 36.62], [-3.91, 7.62, 34.22], [3.41, 2.66, 31.87], [4.5, 3.89, 29.55], [-3.91, 7.72, 27.15], [5.26, 6.78, 36.62], [5.71, 5.14, 34.22], [4.1, 5.55, 31.87], [5.2, 6.81, 29.56], [5.66, 5.14, 27.25], [-2.98, 4.3, 36.62], [-2.54, 2.66, 34.22], [-4.15, 3.07, 31.87], [-3.01, 4.42, 29.48], [-2.65, 2.68, 27.27], [1.83, 3.06, 36.62], [2.28, 1.42, 34.22], [0.66, 1.83, 31.87], [1.77, 3.1, 29.38], [-6.66, 6.73, 27.04], [2.51, 5.95, 36.62], [2.96, 4.31, 34.22], [1.35, 4.73, 31.87], [2.47, 5.95, 29.49], [2.91, 4.26, 27.04], [-0.24, 5.13, 36.62], [0.21, 3.48, 34.22], [-1.4, 3.9, 31.87], [-0.28, 5.14, 29.44], [0.09, 3.63, 27.01]], "relaxed_positions_A": [[5.86, 5.19, 6.58], [-3.62, 7.88, 6.58], [-4.29, 6.37, 7.4], [-2.41, 9.05, 7.4], [-1.39, 7.4, 8.05], [-0.84, 10.09, 8.05], [-3.09, 8.88, 9.16], [-3.6, 6.19, 9.15], [4.44, 4.61, 9.84], [-2.2, 7.3, 9.84], [-1.38, 5.72, 10.59], [-0.86, 8.41, 10.6], [-3.08, 7.2, 11.58], [5.32, 4.51, 11.58], [4.47, 2.93, 12.32], [-2.23, 5.62, 12.32], [-1.36, 9.44, 13.08], [-0.87, 6.75, 13.08], [-3.11, 5.51, 14.05], [-3.6, 8.2, 14.05], [-4.47, 6.64, 14.8], [-2.23, 9.33, 14.8], [-1.36, 7.78, 15.56], [8.06, 5.09, 15.56], [5.83, 3.85, 16.53], [-3.6, 6.54, 16.53], [4.47, 4.98, 17.29], [-2.23, 7.67, 17.29], [-1.36, 6.11, 18.04], [-0.87, 8.8, 18.04], [-3.11, 7.56, 19.01], [5.34, 4.88, 19.01], [4.47, 3.32, 19.77], [-2.23, 6.01, 19.77], [-1.36, 9.81, 20.53], [-0.88, 7.14, 20.52], [-3.12, 5.9, 21.52], [5.31, 3.21, 21.5], [-4.56, 7.04, 22.24], [6.7, 4.32, 22.27], [-1.44, 8.09, 23.04], [-0.86, 5.47, 23.03], [5.78, 4.21, 23.99], [-3.69, 7.03, 23.92], [-4.15, 5.43, 24.72], [-2.41, 8.01, 24.78], [-1.88, 5.97, 25.24], [-0.79, 8.88, 25.41], [1.39, 5.19, 6.58], [0.84, 2.51, 6.58], [0.18, 0.99, 7.4], [2.06, 3.68, 7.4], [3.08, 2.02, 8.05], [3.62, 4.71, 8.05], [1.37, 3.5, 9.16], [0.87, 0.81, 9.15], [-0.03, 4.61, 9.84], [2.27, 1.92, 9.84], [-5.85, 5.72, 10.59], [3.61, 3.04, 10.6], [1.39, 1.83, 11.58], [0.85, 4.51, 11.58], [0.0, 2.93, 12.32], [-6.7, 5.62, 12.32], [3.11, 4.06, 13.08], [-5.34, 6.75, 13.08], [-7.57, 5.51, 14.05], [0.87, 2.82, 14.05], [0.0, 1.27, 14.8], [2.23, 3.96, 14.8], [3.11, 2.4, 15.56], [3.6, 5.09, 15.56], [1.36, 3.85, 16.53], [0.87, 1.16, 16.53], [0.0, 4.98, 17.29], [2.23, 2.3, 17.29], [-5.83, 6.11, 18.04], [3.6, 3.43, 18.04], [1.36, 2.19, 19.01], [0.87, 4.88, 19.01], [0.0, 3.32, 19.77], [-6.7, 6.01, 19.77], [3.12, 4.46, 20.52], [-5.36, 7.15, 20.52], [-7.55, 5.86, 21.5], [0.89, 3.18, 21.47], [-0.0, 1.59, 22.22], [2.26, 4.36, 22.24], [3.04, 2.81, 23.08], [-5.31, 5.47, 23.09], [1.29, 4.36, 23.82], [0.82, 1.51, 23.9], [0.19, 10.63, 24.76], [1.87, 2.81, 24.74], [-6.23, 6.55, 25.42], [3.12, 4.21, 25.36], [-7.55, 5.19, 6.58], [0.84, 7.88, 6.58], [0.18, 6.37, 7.4], [2.06, 9.05, 7.4], [3.08, 7.4, 8.05], [-5.31, 4.71, 8.05], [1.37, 8.88, 9.16], [0.87, 6.19, 9.15], [-0.03, 9.99, 9.84], [2.27, 7.3, 9.84], [3.09, 5.72, 10.59], [3.61, 8.41, 10.6], [1.39, 7.2, 11.58], [0.85, 9.88, 11.58], [0.0, 8.3, 12.32], [2.23, 5.62, 12.32], [-5.83, 4.06, 13.08], [3.6, 6.75, 13.08], [1.36, 5.51, 14.05], [0.87, 8.2, 14.05], [0.0, 6.64, 14.8], [2.23, 9.33, 14.8], [3.11, 7.78, 15.56], [-5.34, 5.09, 15.56], [1.36, 9.23, 16.53], [0.87, 6.54, 16.53], [0.0, 10.36, 17.29], [2.23, 7.67, 17.29], [3.11, 6.11, 18.04], [-5.34, 3.43, 18.04], [1.36, 7.56, 19.01], [-8.06, 4.88, 19.01], [0.0, 8.7, 19.77], [2.23, 6.01, 19.77], [-5.8, 4.46, 20.53], [3.59, 7.15, 20.56], [1.36, 5.91, 21.49], [0.89, 8.58, 21.51], [-0.03, 7.02, 22.25], [-6.62, 4.3, 22.26], [3.16, 8.17, 23.12], [3.61, 5.51, 23.09], [1.42, 9.56, 23.96], [0.84, 6.95, 23.98], [0.04, 5.4, 24.78], [2.11, 8.04, 24.86], [3.58, 6.99, 25.39], [-5.22, 4.17, 25.66], [-3.08, 5.19, 6.58], [-3.62, 2.51, 6.58], [4.65, 6.37, 7.4], [-2.41, 3.68, 7.4], [-1.39, 2.02, 8.05], [-0.84, 4.71, 8.05], [-3.09, 3.5, 9.16], [5.33, 6.19, 9.15], [-4.5, 4.61, 9.84], [-2.2, 1.92, 9.84], [7.55, 5.72, 10.59], [-0.86, 3.04, 10.6], [5.86, 7.2, 11.58], [-3.62, 4.51, 11.58], [-4.47, 2.93, 12.32], [6.7, 5.62, 12.32], [-1.36, 4.06, 13.08], [-0.87, 1.37, 13.08], [5.83, 5.51, 14.05], [-3.6, 2.82, 14.05], [4.47, 6.64, 14.8], [-2.23, 3.96, 14.8], [-1.36, 2.4, 15.56], [-0.87, 5.09, 15.56], [-3.11, 3.85, 16.53], [5.34, 6.54, 16.53], [-4.47, 4.98, 17.29], [-2.23, 2.3, 17.29], [7.57, 6.11, 18.04], [-0.87, 3.43, 18.04], [-3.11, 2.19, 19.01], [-3.6, 4.88, 19.01], [-4.47, 3.32, 19.77], [6.7, 6.01, 19.77], [-1.36, 4.45, 20.51], [-0.87, 1.75, 20.51], [5.83, 5.89, 21.49], [-3.57, 3.2, 21.5], [4.49, 7.04, 22.3], [-2.19, 4.31, 22.24], [-1.3, 2.76, 23.0], [8.09, 5.39, 23.05], [-3.02, 4.13, 23.96], [5.54, 6.84, 23.94], [4.57, 5.4, 24.81], [-2.1, 2.57, 24.74], [-1.18, 0.94, 25.56], [-0.22, 3.43, 25.33], [-5.81, 3.56, 36.64], [3.58, 7.29, 34.23], [1.96, 7.71, 31.88], [3.12, 8.88, 29.57], [3.61, 7.07, 27.14], [0.38, 8.11, 36.64], [0.83, 6.46, 34.23], [-0.79, 6.88, 31.88], [0.36, 8.1, 29.58], [0.86, 6.48, 27.18], [-7.87, 5.62, 36.64], [1.51, 9.35, 34.23], [-0.1, 9.77, 31.88], [-7.88, 5.68, 29.48], [1.52, 9.26, 27.25], [-2.37, 7.28, 36.64], [-1.92, 5.63, 34.23], [-3.54, 6.05, 31.88], [-2.33, 7.29, 29.49], [-1.95, 5.7, 26.97], [7.25, 4.8, 36.64], [-1.24, 8.53, 34.23], [-2.85, 8.95, 31.88], [7.28, 4.79, 29.57], [-1.15, 8.61, 27.11], [-1.0, 2.32, 36.64], [-0.55, 0.67, 34.23], [6.77, 6.47, 31.88], [-1.01, 2.35, 29.59], [-0.57, 0.78, 27.21], [-5.12, 6.45, 36.64], [-4.67, 4.81, 34.23], [-6.29, 5.23, 31.88], [-5.15, 6.44, 29.51], [-4.62, 4.64, 27.21], [4.5, 3.97, 36.64], [-3.99, 7.7, 34.23], [3.34, 2.75, 31.88], [4.44, 3.91, 29.57], [-3.91, 7.7, 27.19], [5.19, 6.86, 36.64], [5.64, 5.22, 34.23], [4.02, 5.64, 31.88], [5.13, 6.82, 29.59], [5.66, 5.14, 27.3], [-3.06, 4.38, 36.64], [-2.61, 2.74, 34.23], [-4.22, 3.16, 31.88], [-3.07, 4.48, 29.53], [-2.66, 2.69, 27.35], [1.75, 3.14, 36.64], [2.2, 1.5, 34.23], [0.59, 1.92, 31.88], [1.71, 3.14, 29.38], [-6.69, 6.67, 27.05], [2.44, 6.04, 36.64], [2.89, 4.39, 34.23], [1.27, 4.81, 31.88], [2.42, 5.99, 29.52], [2.92, 4.2, 27.07], [-0.31, 5.21, 36.64], [0.14, 3.57, 34.23], [-1.48, 3.99, 31.88], [-0.35, 5.19, 29.46], [0.09, 3.66, 27.04]], "largest_force_eV_per_A": 0.029}, "notes_on_the_results": {"known_limit": "Against measurements of liquid metals on crystals with a gap, this method's works of separation did worse than predicting no change. They are those of ideal, clean faces, and can be many times the measured ones, above all on diamond, SiC and nitrides. "}, "run_times": ["structure search with the learned potential PET-MAD and D3 (257 atoms): 554 s on 16 vCPUs (AMD EPYC).", "r²SCAN+rVV10 potentials and edges of a bulk crystal in our DFT code (6 atoms): 4 s on 16 vCPUs (AMD EPYC).", "HSE06 band edges of a bulk crystal in our DFT code (6 atoms): 4 s on 16 vCPUs (AMD EPYC).", "r²SCAN+rVV10 relaxation of a slab in our DFT code, 3 runs (65 to 257 atoms): 34 to 595 s each on 16 vCPUs (AMD EPYC).", "r²SCAN+rVV10 single point of a slab in our DFT code, 3 runs (65 to 257 atoms): 90 to 423 s each on 16 vCPUs (AMD EPYC)."]}